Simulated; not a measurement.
{"formula": "CsLuPo2", "space_group": "R-3m", "property": "band gap", "method": {"name": "HSE06, without phonons or spin–orbit coupling, but for the values that name the coupling", "program": "dft", "known_error": "We have no test against measurement on compounds of Po or At, and in our tests on 56 of Tl, Pb or Bi, HSE06 without spin–orbit coupling missed the measured gap by 0.5 eV on average, and was usually too wide."}, "notes": ["The change that spin–orbit coupling makes to the gap is from HSE06 made self-consistent with it.", "The gap with the coupling is the one to compare with measurement.", "In our tests on 16 gaps under 4 eV, HSE06 with the coupling was 0.2 eV narrower than measured on average, and it can be 1 eV narrower in an ionic crystal.", "Coordinates of k are in the reciprocal axes of the conventional cell.", "The remaining notes are on the crystal's structure and ground state.", "Nearly all the compounds of Po from which the hull is built are copies of like elements' compounds, so a missing competing phase is likelier than usual."], "structure": {"cell": {"a": 4.53, "c": 27.046}, "sites": [["Cs", "3a", 0, 0, 0], ["Lu", "3b", 0, 0, 0.5], ["Po", "6c", 0, 0, 0.2302]], "relaxed_in": "r²SCAN+rVV10", "starting_structure": "a guess, made by putting other elements into another crystal's structure, with its cell estimated from like compounds, by learned potentials and a fit to DFT's volumes"}, "values": {"band_gap_eV": 1.69, "gap_type": "indirect", "valence_top_at": "Γ", "conduction_bottom_at": "zone-boundary point k = (0, 0.5, 1)", "least_direct_gap_eV": 1.98, "least_direct_gap_at": "Γ", "band_gap_with_spin_orbit_eV": 0.78, "least_direct_gap_with_spin_orbit_eV": 1.06}, "ground_state": {"method": "r²SCAN+rVV10", "program": "dft", "energy_above_hull_meV_per_atom": 0, "band_gap_eV": 1.34, "band_gap_with_spin_orbit_eV": 0.53, "magnetic_order": "none"}, "run_times": {"this_property": ["HSE06 single point with band energies (4 atoms, 100 k-points, bands at 2 k-points): 26 s on 16 vCPUs (Intel Xeon).", "HSE06 single point (4 atoms, 32 k-points): 6 s on 16 vCPUs (AMD EPYC).", "HSE06+SOC single point (4 atoms, 32 k-points): 37 s on 16 vCPUs (AMD EPYC).", "Together these used 18 vCPU-minutes."]}}